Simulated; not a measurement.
{"property": "energy of slip along a plane", "host": "Ge", "host_structure": "hexagonal-diamond", "slip": "slip by 1/3[1 -1 0 0] on (0 0 0 1), in the glide set", "series": ["The slip by 1/3[1 -1 0 0] on (0 0 0 1), in the glide set in hexagonal-diamond crystals", "Slip in hexagonal-diamond Ge"], "definition": "It's the generalised stacking-fault energy: the excess over the perfect crystal, for each unit of area, as the crystal above a plane slips on that below. Its highest value is the unstable fault energy, and isn't a dislocation's Peierls barrier. On the straight path the atoms and the cell relax only along the normal. No atom relaxes along the vector, and the plane keeps its smallest cell, so a lower route may exist. Where the plane has unlike gaps between its layers of atoms, the curve is for one of them, which the structure shows.", "method": "r²SCAN, with plane waves and PAW, in a leaning periodic cell of 12 atoms with no vacuum, and one slip plane in its 20 Å. The learned potential PET-MAD mapped 99 shifts, up to 0.8 Å to either side of the straight path. It found no route over 4% lower, and r²SCAN's top fell by under 2% when it was shaken and freed sideways. The plane waves faded out smoothly about a cutoff of 360 eV, with Gaussian smearing of 0.05 eV, and energies are taken to zero width. It was relaxed on 7×7×2 k-points, and its energy is on 12×12×3. The DFT code's search for lower electronic states ran on each final structure, and included magnetic ones. HSE06, PBEsol and LDA repeated the highest points and the end as single points on r²SCAN's structures, at 300, 300 and 300 eV. The structures were scaled by 1.000 for PBEsol and 0.990 for LDA, which brings the pure host to that functional's own volume. HSE06 took the coarser mesh, and its energies add r²SCAN's change from that to the finer one. There is no spin–orbit coupling, and no vibration or temperature. Neighbours are listed out to 2.99 Å, or to 1.22 times the nearest one's distance if that is more.", "known_errors": "The energy of slip hasn't been checked against measurements. Cells half as long again moved six curves' tops by 0.3% on average. A search on a wider grid, with about four times the points, found no lower unbroken path for any of 20 curves drawn at random.", "geometry_r2SCAN": {"vector_in_the_printed_cells_ang": [0.0, 2.308, 0.0], "its_length_ang": 2.308, "gap_between_the_atomic_planes_ang": 0.832}, "straight_path": {"highest_energy_mJ_per_m2": {"r2SCAN": 1610, "HSE06": 1690, "PBEsol": 1439, "LDA": 1497}, "its_share_of_the_vector": 0.5, "steepest_slope_r2SCAN_GPa": 22.92, "curve_r2SCAN": {"share_of_the_vector": [0.1, 0.2, 0.3, 0.4, 0.5, 0.6, 0.7, 0.8, 0.9, 1.0], "energy_mJ_per_m2": [264, 775, 1232, 1517, 1610, 1487, 1186, 714, 185, -85.1], "restoring_stress_GPa": [19.86, 22.29, 15.79, 8.41, -0.74, -9.3, -16.32, -22.74, -20.11, 0.0], "expansion_along_the_normal_ang": [0.01, 0.19, 0.26, 0.29, 0.27, 0.19, -0.03, -0.04], "gap_on_the_mesh_eV": [0.0, 0.0, 0.0, 0.0, 0.0, 0.0, 0.0, 0.11, 0.23], "shortest_distance_across_the_plane_ang": ["Ge–Ge 2.37", "Ge–Ge 2.33", "Ge–Ge 2.33", "Ge–Ge 2.34", "Ge–Ge 2.34", "Ge–Ge 2.34", "Ge–Ge 2.33", "Ge–Ge 2.33", "Ge–Ge 2.37", "Ge–Ge 2.45"]}, "at_the_highest_point_r2SCAN": {"on_the_coarser_mesh_mJ_per_m2": 1586, "nearest_inequivalent_atoms": [{"element": "Ge", "height_ang": -3.87, "neighbours_ang": "3 Ge at 2.451, 1 Ge at 2.478", "bader_charge_e": 0.01}, {"element": "Ge", "height_ang": -3.04, "neighbours_ang": "1 Ge at 2.433, 3 Ge at 2.451", "bader_charge_e": 0.03}, {"element": "Ge", "height_ang": -0.61, "neighbours_ang": "2 Ge at 2.338, 1 Ge at 2.433", "bader_charge_e": -0.04}], "cell_ang": [[3.997, 0.0, 0.0], [1.998, 3.461, 0.0], [0.0, 1.154, 20.101]], "atoms_ang": ["Ge 1.998 1.154 0.285", "Ge 1.998 1.154 2.762", "Ge 3.997 2.307 3.589", "Ge 3.997 2.307 6.022", "Ge 1.998 2.307 7.235", "Ge 1.998 2.307 9.668", "Ge 3.997 3.461 10.494", "Ge 3.997 3.461 12.972", "Ge 1.998 2.307 13.797", "Ge 1.998 2.307 16.268", "Ge 3.997 3.461 17.089", "Ge 3.997 3.461 19.560"]}}, "energy_at_the_straight_path's_end_mJ_per_m2": {"r2SCAN": -85.1, "HSE06": -76.4, "PBEsol": -77.8, "LDA": -81.3}, "perfect_crystal_r2SCAN": {"space_group": "P6_3/mmc (194)", "unstrained_cell_to_which_the_indices_refer": {"a_ang": 3.997, "b_ang": 3.997, "c_ang": 6.604, "alpha": 90.0, "beta": 90.0, "gamma": 120.0}, "bulk_modulus_at_fixed_shape_and_sites_GPa": 72, "unstrained_gap_eV": 0.1, "atoms": [{"element": "Ge", "neighbours_ang": "3 Ge at 2.453, 1 Ge at 2.470", "bader_charge_e": 0.0}]}, "run_times": ["r²SCAN relaxation of the perfect crystal, in the DFT code (4 atoms): 14 s on 8 vCPUs (AMD EPYC).", "a search of paths of slip on the learned potential PET-MAD (8 atoms): 22 s on 16 vCPUs (AMD EPYC).", "r²SCAN single points of the perfect crystal, in the DFT code (12 atoms): 23 s on 8 vCPUs (AMD EPYC 9755).", "r²SCAN relaxations and single points along a slip, in the DFT code, 2 runs (12 atoms): 166 to 476 s each on 16 vCPUs (AMD EPYC 9755).", "HSE06 single points on r²SCAN's structures, in the DFT code (12 atoms): 233 s on 16 vCPUs (AMD EPYC 9755).", "PBEsol search for the perfect crystal's volume, in the DFT code (4 atoms): 8 s on 8 vCPUs (Intel Xeon).", "PBEsol single points on r²SCAN's structures, in the DFT code (12 atoms): 39 s on 16 vCPUs (AMD EPYC 9755).", "LDA search for the perfect crystal's volume, in the DFT code (4 atoms): 8 s on 8 vCPUs (Intel Xeon).", "LDA single points on r²SCAN's structures, in the DFT code (12 atoms): 31 s on 16 vCPUs (AMD EPYC 9755)."]}